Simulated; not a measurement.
{"material": "R-3 Ba₂BiSbO₆(0001) on P-3m1 HfS₂(0001)", "family": "junctions of semiconductors and insulators", "design": {"substrate": "HfS2", "film": "Ba2BiSbO6", "fit": 1}, "method": "One abrupt interface between two stoichiometric slabs in vacuum, at 0 K, with the film strained to the substrate. Indices are on the axes of each space group's standard setting. Each crystal was relaxed beforehand in r²SCAN+rVV10 in VASP. The learned potential PET-MAD ranked its faces and endings, and with D3 chose the arrangement, and but for magnetic metals and some other magnets set the film's thinning and inner displacements and each slab's far face, which DFT holds as they are. r²SCAN+rVV10 in our DFT code (PAW, 480 eV, dipole correction) relaxed up to 6 Å on each side of the interface, and the same atoms of each slab alone, for up to three pairs of endings. The values are those of the pair with the highest work of separation less the cost of its two cuts, which is the potential's less what the bare slabs gain in DFT. Band edges are those of the unstrained bulk crystals in HSE06, plus any spin–orbit shift from r²SCAN in VASP, lined up by the atoms' potentials in each slab's middle, and followed to the interface along any field there.", "check_against_measurements": {"summary": "The valence offsets were compared with published measurements on 103 pairs, whatever face was measured, and the conduction offsets on 40, many of them derived from measured gaps. They were 0.91 and 0.93 eV off (root mean square). Half of the valence offsets were within 0.38 eV, but 19 missed by over 1 eV, and the worst by 3.9 eV. Sorted afterwards, those with a face that is said to be made neutral by a partly filled plane, or with a warning of a field, did no better than predicting no change, and those with a gap of over 6 eV were about 1.2 eV off. The work and the dipole are unchecked. About a fifth of the library was added after this comparison: most of its magnets, ordered alloys and semimetals, every crystal of over 24 atoms, and those with Pr, Nd or a noble gas.", "properties": {"valence offset": {"bar": "missed, with a mean error in a change of 0.92 eV, against a bar of 0.35 and 1.76 for predicting no change", "least_change_taken_as_resolved": "0.95 eV"}, "conduction offset": {"bar": "missed, with a mean error in a change of 0.70 eV, against a bar of 0.35 and 1.42 for predicting no change", "least_change_taken_as_resolved": "0.95 eV"}}}, "warnings": ["Nothing tests how far the two crystals would react in time, or whether this interface could be grown. Other faces, endings or oxygen contents can give very different values."], "caution": "Some of these results are doubtful; see the notes after them.", "substrate": {"formula": "HfS2", "space_group": "P-3m1", "lattice_lengths_A": [3.63, 3.63, 5.885], "face": "(0001)", "cells_in_the_ending": 1, "outer_planes_before_relaxing": "S, Hf at 1.4 Å, S at 2.9 Å", "on_the_relaxed_bare_face": "each element's outermost atom lies at a depth of 0.0 Å for S and 1.4 Å for Hf", "hse06_gap_eV": 1.85, "r2scan_rvv10_gap_without_spin_orbit_coupling_eV": 1.33, "spin_orbit_coupling_included": true, "bare_ionisation_energy_eV": 6.81, "bare_electron_affinity_eV": 4.96}, "film": {"formula": "Ba2BiSbO6", "space_group": "R-3", "lattice_lengths_A": [6.066, 6.066, 14.669], "face": "(0001)", "cells_in_the_ending": 2, "outer_planes_before_relaxing": "Bi, Ba₂O₆ at 1.3 Å, Sb₂ at 2.4 Å", "on_the_relaxed_bare_face": "each element's outermost atom lies at a depth of 0.0 Å for Bi, 0.9 Å for O, 1.0 Å for Ba and 2.1 Å for Sb", "note": "The lattice lengths are the unstrained crystal's, and the bare levels the strained film's.", "hse06_gap_eV": 2.7, "r2scan_rvv10_gap_without_spin_orbit_coupling_eV": 2.34, "spin_orbit_coupling_included": true, "bare_ionisation_energy_eV": 4.16, "bare_electron_affinity_eV": 1.46}, "fit": "2 cells of Ba₂BiSbO₆(0001) on 6 of HfS₂(0001), with [2-1-10] along [1-100], in 68.5 Å² and 152 atoms; the film is strained by +3.6% and +3.6% in the plane and −2.9% along its normal", "values": {"valence_offset_eV": 1.53, "conduction_offset_eV": 2.39, "work_of_separation_J_per_m2": 0.31, "shortest_distance_across_A": 3.23, "interface_dipole_eV": -1.12, "alignment": "staggered (type II), with the lower conduction edge in HfS₂ and the higher valence edge in Ba₂BiSbO₆"}, "standard_errors": {"valence_offset_eV": 0.2, "conduction_offset_eV": 0.2, "interface_dipole_eV": 0.2}, "definitions": {"valence_offset_eV": "The film's valence edge less the substrate's.", "conduction_offset_eV": "The film's conduction edge less the substrate's.", "work_of_separation_J_per_m2": "The energy to part the interface into two relaxed slabs, with the film still strained.", "shortest_distance_across_A": "The shortest distance between an atom of the substrate and one of the film.", "interface_dipole_eV": "How far joining raises the film's levels against the substrate's, from where a common vacuum level puts them.", "standard_errors": "Rough allowances for tied endings, a field in a slab, charge in r²SCAN's bands or a semimetal's gap on the k-mesh. They aren't statistical, and leave out the method's own error."}, "search": ["the learned potential PET-MAD, with D3's dispersion, relaxed 32 placings, and has a work of separation of 0.51 J/m² for this one", "HfS₂ ends, before relaxing and in one cell of its face, in S, Hf at 1.4 Å, S at 2.9 Å", "Ba₂BiSbO₆(0001) is made neutral by a partly filled outer plane, and ends, before relaxing and in 2 cells of its face, in Bi, Ba₂O₆ at 1.3 Å, Sb₂ at 2.4 Å"], "other_endings": [], "bonding": "shortest distance across 3.23 Å (Bi–S, the film's atom first); contacts within 1.17 times their covalent radii and 0.7 Å of both atoms' shortest: Ba–S 2.9 per nm² at 3.60–3.62 Å", "structure": {"cell_A": [[0.0, 6.287, 0.0], [-10.889, 0.0, 0.0], [0.0, 0.0, 56.0]], "symbols": "S Hf S S Hf S S Hf S S Hf S S Hf S S Hf S S Hf S S Hf S S Hf S S Hf S S Hf S S Hf S S Hf S S Hf S S Hf S S Hf S S Hf S S Hf S S Hf S S Hf S S Hf S S Hf S S Hf S S Hf S Bi Ba Ba O O O O O O Sb Sb O O O O O O Ba Ba Bi Bi Ba Ba O O O O O O Sb Sb O O O O O O Ba Ba Bi Bi Ba Ba O O O O O O Sb Sb O O O O O O Ba Ba Bi Bi Ba Ba O O O O O O Sb Sb O O O O O O Ba Ba Bi", "substrate_atoms": 72, "positions_from_the_learned_potential_A": [[-5.45, 1.04, 7.32], [-7.27, 6.27, 8.75], [-7.26, 2.09, 10.19], [-5.44, 1.05, 13.2], [-7.26, -0.0, 14.63], [-7.26, 2.1, 16.07], [-5.44, 1.05, 19.08], [-7.26, -0.0, 20.52], [-7.26, 2.1, 21.95], [-5.46, 1.04, 24.91], [-7.27, 0.01, 26.35], [-7.24, 2.1, 27.82], [-7.26, 4.18, 7.32], [-9.08, 3.13, 8.75], [-9.08, 5.23, 10.19], [-7.26, 4.19, 13.2], [-9.07, 3.14, 14.63], [-9.07, 5.24, 16.07], [-7.26, 4.19, 19.08], [-9.07, 3.14, 20.52], [-9.07, 5.24, 21.95], [-7.28, 4.2, 24.94], [-9.08, 3.16, 26.4], [-9.06, 5.26, 27.84], [-1.82, 1.04, 7.32], [-3.64, 6.27, 8.75], [-3.63, 2.09, 10.19], [-1.81, 1.05, 13.2], [-3.63, 6.29, 14.63], [-3.63, 2.1, 16.07], [-1.81, 1.05, 19.08], [-3.63, 6.29, 20.52], [-3.63, 2.1, 21.95], [-1.79, 1.05, 24.92], [-3.62, 6.28, 26.3], [-3.64, 2.07, 27.77], [-3.63, 4.18, 7.32], [-5.45, 3.13, 8.75], [-5.45, 5.23, 10.19], [-3.63, 4.19, 13.2], [-5.44, 3.14, 14.63], [-5.44, 5.24, 16.07], [-3.63, 4.19, 19.08], [-5.44, 3.14, 20.52], [-5.44, 5.24, 21.95], [-3.63, 4.18, 24.91], [-5.45, 3.14, 26.32], [-5.44, 5.25, 27.79], [-9.08, 1.04, 7.32], [-0.01, 6.27, 8.75], [-0.0, 2.09, 10.19], [-9.07, 1.05, 13.2], [0.0, 0.0, 14.63], [-0.0, 2.1, 16.07], [-9.07, 1.05, 19.08], [0.0, 0.0, 20.52], [-0.0, 2.1, 21.95], [-9.08, 1.06, 24.95], [-10.87, 0.02, 26.38], [-0.01, 2.11, 27.84], [-0.0, 4.18, 7.32], [-1.82, 3.13, 8.75], [-1.82, 5.23, 10.19], [-0.0, 4.19, 13.2], [-1.81, 3.14, 14.63], [-1.81, 5.24, 16.07], [-0.0, 4.19, 19.08], [-1.81, 3.14, 20.52], [-1.81, 5.24, 21.95], [-10.87, 4.21, 24.94], [-1.8, 3.14, 26.33], [-1.81, 5.24, 27.79], [-5.54, 0.77, 48.68], [-9.55, 0.78, 47.68], [-3.21, 3.97, 47.6], [-1.01, 2.27, 47.55], [-1.28, 5.66, 47.62], [-3.79, 1.23, 47.64], [-5.87, 5.29, 47.6], [-6.81, 2.06, 47.66], [-8.76, 4.49, 47.72], [-1.91, 0.87, 46.56], [-7.3, 4.02, 46.58], [-2.99, 5.87, 45.43], [-2.56, 2.39, 45.35], [-0.23, 0.6, 45.39], [-8.46, 2.73, 45.51], [-7.78, 5.55, 45.34], [-5.71, 3.59, 45.46], [-5.52, 0.86, 45.24], [-0.01, 4.0, 45.54], [-9.15, 0.87, 44.15], [-3.69, 3.99, 44.12], [-1.89, 0.87, 43.01], [-7.34, 4.02, 43.01], [-4.42, 2.13, 42.93], [-4.99, 5.58, 42.93], [-7.14, 1.21, 42.93], [-9.86, 5.27, 42.93], [-10.44, 2.43, 42.93], [-1.7, 4.35, 42.93], [-5.52, 0.87, 41.78], [-0.07, 4.02, 41.78], [-6.62, 5.91, 40.64], [-6.04, 2.46, 40.64], [-3.89, 0.54, 40.64], [-1.18, 2.77, 40.64], [-0.6, 5.6, 40.64], [-9.33, 3.68, 40.64], [-9.15, 0.87, 40.56], [-3.71, 4.02, 40.56], [-1.89, 0.87, 39.41], [-7.34, 4.02, 39.41], [-5.52, 0.87, 38.26], [-0.08, 4.02, 38.26], [-8.05, 2.13, 38.18], [-8.62, 5.58, 38.18], [-10.77, 1.21, 38.18], [-2.6, 5.27, 38.18], [-3.18, 2.43, 38.18], [-5.33, 4.35, 38.18], [-9.15, 0.87, 37.03], [-3.7, 4.02, 37.03], [-10.25, 5.91, 35.89], [-9.67, 2.46, 35.89], [-7.52, 0.54, 35.89], [-4.81, 2.77, 35.89], [-4.23, 5.6, 35.89], [-2.07, 3.68, 35.89], [-1.89, 0.87, 35.81], [-7.34, 4.02, 35.81], [-5.52, 0.89, 34.61], [-0.1, 4.02, 34.58], [-9.21, 0.92, 33.29], [-3.72, 4.03, 33.63], [-0.76, 2.1, 33.44], [-1.48, 5.61, 33.53], [-3.47, 1.31, 33.49], [-6.24, 5.29, 33.42], [-6.7, 2.48, 33.48], [-8.99, 4.27, 33.39], [-1.93, 0.88, 32.28], [-7.28, 4.01, 32.25], [-3.35, 5.95, 31.32], [-2.38, 2.73, 31.29], [-0.43, 0.38, 31.19], [-8.18, 2.63, 31.22], [-7.93, 5.5, 31.18], [-5.45, 3.64, 31.24], [-6.1, 0.95, 30.94], [-10.41, 4.21, 30.9], [-3.62, 4.11, 30.26]], "relaxed_positions_A": [[-5.45, 1.04, 7.32], [-7.27, 6.27, 8.75], [-7.26, 2.09, 10.19], [-5.44, 1.05, 13.2], [-7.26, 0.0, 14.63], [-7.26, 2.1, 16.07], [-5.44, 1.05, 19.08], [-7.26, 0.0, 20.52], [-7.26, 2.1, 21.95], [-5.46, 1.03, 24.91], [-7.27, 0.01, 26.37], [-7.24, 2.1, 27.84], [-7.26, 4.18, 7.32], [-9.08, 3.13, 8.75], [-9.08, 5.23, 10.19], [-7.26, 4.19, 13.2], [-9.07, 3.14, 14.63], [-9.07, 5.24, 16.07], [-7.26, 4.19, 19.08], [-9.07, 3.14, 20.52], [-9.07, 5.24, 21.95], [-7.28, 4.19, 24.95], [-9.08, 3.15, 26.42], [-9.06, 5.25, 27.86], [-1.82, 1.04, 7.32], [-3.64, 6.27, 8.75], [-3.63, 2.09, 10.19], [-1.81, 1.05, 13.2], [-3.63, 6.29, 14.63], [-3.63, 2.1, 16.07], [-1.81, 1.05, 19.08], [-3.63, 6.29, 20.52], [-3.63, 2.1, 21.95], [-1.79, 1.04, 24.92], [-3.62, 6.27, 26.3], [-3.64, 2.06, 27.78], [-3.63, 4.18, 7.32], [-5.45, 3.13, 8.75], [-5.45, 5.23, 10.19], [-3.63, 4.19, 13.2], [-5.44, 3.14, 14.63], [-5.44, 5.24, 16.07], [-3.63, 4.19, 19.08], [-5.44, 3.14, 20.52], [-5.44, 5.24, 21.95], [-3.63, 4.17, 24.91], [-5.45, 3.13, 26.33], [-5.43, 5.24, 27.79], [-9.08, 1.04, 7.32], [-0.01, 6.27, 8.75], [-0.0, 2.09, 10.19], [-9.07, 1.05, 13.2], [0.0, 0.0, 14.63], [0.0, 2.1, 16.07], [-9.07, 1.05, 19.08], [0.0, 0.0, 20.52], [0.0, 2.1, 21.95], [-9.08, 1.06, 24.96], [-10.87, 0.01, 26.39], [-0.02, 2.1, 27.85], [-0.0, 4.18, 7.32], [-1.82, 3.13, 8.75], [-1.82, 5.23, 10.19], [0.0, 4.19, 13.2], [-1.81, 3.14, 14.63], [-1.81, 5.24, 16.07], [0.0, 4.19, 19.08], [-1.81, 3.14, 20.52], [-1.81, 5.24, 21.95], [-10.87, 4.19, 24.95], [-1.8, 3.13, 26.34], [-1.82, 5.24, 27.8], [-5.54, 0.78, 48.69], [-9.54, 0.79, 47.68], [-3.2, 3.98, 47.6], [-1.0, 2.28, 47.56], [-1.27, 5.66, 47.62], [-3.78, 1.24, 47.65], [-5.86, 5.29, 47.61], [-6.8, 2.07, 47.66], [-8.75, 4.49, 47.72], [-1.91, 0.88, 46.56], [-7.29, 4.02, 46.58], [-2.98, 5.88, 45.44], [-2.55, 2.4, 45.35], [-0.22, 0.61, 45.4], [-8.45, 2.73, 45.51], [-7.78, 5.56, 45.35], [-5.71, 3.6, 45.47], [-5.52, 0.86, 45.24], [-0.0, 4.01, 45.55], [-9.14, 0.88, 44.16], [-3.68, 4.0, 44.13], [-1.89, 0.88, 43.02], [-7.33, 4.02, 43.02], [-4.41, 2.13, 42.93], [-4.99, 5.58, 42.93], [-7.14, 1.21, 42.94], [-9.86, 5.28, 42.93], [-10.43, 2.44, 42.93], [-1.69, 4.36, 42.94], [-5.51, 0.88, 41.79], [-0.07, 4.02, 41.79], [-6.62, 5.92, 40.64], [-6.04, 2.46, 40.65], [-3.88, 0.55, 40.64], [-1.17, 2.77, 40.64], [-0.59, 5.61, 40.65], [-9.33, 3.69, 40.64], [-9.15, 0.88, 40.56], [-3.7, 4.02, 40.56], [-1.89, 0.88, 39.41], [-7.33, 4.02, 39.41], [-5.52, 0.88, 38.27], [-0.07, 4.02, 38.27], [-8.04, 2.13, 38.18], [-8.62, 5.58, 38.18], [-10.77, 1.21, 38.19], [-2.6, 5.28, 38.18], [-3.17, 2.44, 38.18], [-5.32, 4.36, 38.19], [-9.14, 0.88, 37.04], [-3.7, 4.02, 37.04], [-10.24, 5.92, 35.89], [-9.67, 2.46, 35.9], [-7.51, 0.55, 35.89], [-4.8, 2.77, 35.89], [-4.22, 5.61, 35.9], [-2.07, 3.69, 35.89], [-1.89, 0.88, 35.81], [-7.33, 4.02, 35.81], [-5.53, 0.9, 34.66], [-0.08, 4.02, 34.63], [-9.21, 0.91, 33.31], [-3.7, 4.04, 33.63], [-0.76, 2.15, 33.44], [-1.38, 5.61, 33.51], [-3.46, 1.27, 33.51], [-6.28, 5.33, 33.42], [-6.67, 2.5, 33.49], [-9.03, 4.26, 33.41], [-1.93, 0.9, 32.29], [-7.29, 4.02, 32.27], [-3.32, 5.91, 31.34], [-2.45, 2.72, 31.3], [-0.44, 0.46, 31.17], [-8.18, 2.63, 31.25], [-7.96, 5.5, 31.2], [-5.45, 3.69, 31.25], [-6.07, 0.93, 31.06], [-10.47, 4.2, 31.0], [-3.64, 4.12, 30.26]], "largest_force_eV_per_A": 0.033}, "notes_on_the_results": {"known_limit": "Ba₂BiSbO₆'s gap here, which adds spin–orbit shifts from r²SCAN in VASP to HSE06's edges at a set of k-points, is probably wider than HSE06's own. ", "warnings": ["In the slab of Ba₂BiSbO₆, the elements' potentials have shifted from the bulk's by amounts that differ by 0.34 eV, and their mean places its edges.", "Ba₂BiSbO₆'s bare levels, and so the dipole, are those of its partly filled plane, and may be far from a real surface's. So may the line-up, where the crystals hardly bond.", "In r²SCAN's narrower gaps the two crystals' bands overlap, so charge that passes between them may make the offsets too small."]}, "run_times": ["structure search with the learned potential PET-MAD and D3 (152 atoms): 288 s on 16 vCPUs (AMD EPYC).", "r²SCAN+rVV10 potentials and edges of a bulk crystal in our DFT code, 2 runs (3 to 10 atoms): 5 s each on 16 vCPUs (AMD EPYC).", "HSE06 band edges of a bulk crystal in our DFT code, 2 runs (3 to 10 atoms): 8 to 11 s each on 16 vCPUs (AMD EPYC, Intel Xeon).", "r²SCAN+rVV10 relaxation of a slab in our DFT code, 3 runs (72 to 152 atoms): 32 to 530 s each on 16 vCPUs (AMD EPYC, Intel Xeon).", "r²SCAN+rVV10 single point of a slab in our DFT code, 3 runs (72 to 152 atoms): 24 to 200 s each on 16 vCPUs (AMD EPYC)."]}